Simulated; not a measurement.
{"formula": "Pd(AsF6)2", "space_group": "P-1", "property": "phonon spectrum", "method": {"name": "harmonic phonons by finite displacements in r²SCAN+rVV10", "program": "The DFT code for the forces and phonopy 4.13 for the dynamical matrices, with our own scripts for the force constants, their interpolation and the sums", "known_error": "In our tests of r²SCAN on insulators without moments, the highest optical frequency at Γ, without any longitudinal shift, was typically 1.3% from the measured one (91 crystals) and the entropy at 298 K 1.2% (62), with nine in ten within about 6 and 4%, but one soft polar mode was 30% too low. Those tests had phonopy's usual interpolation, and not this one, which hasn't been tested against measurement. It's least sure for the softest sound waves, which it can make too stiff or too soft, and so for the displacements, above all in layers, chains or molecules."}, "notes": ["The force constants are from frozen waves at 8 distinct wavevectors, on a superlattice that is at least 10 Å across. 2 further waves were calculated apart, and the interpolation doesn't use them.", "The LO–TO splitting is from Born charges and ε∞ found by perturbation theory with r²SCAN.", "The optical frequencies at Γ are without the shift of the longitudinal modes.", "The sums over the modes are given whether or not the crystal survives to each temperature, and leave out anharmonicity and thermal expansion.", "An instability between the calculated wavevectors could be missed, as could a weak one to a uniform strain.", "The Debye temperature is that of a Debye spectrum with the same mean frequency, and can lie far from the usual one, which rests on the sound waves.", "Wavevectors q are in the reciprocal axes of the conventional cell.", "The remaining notes are on the crystal's structure and ground state.", "A crystal with this formula and space group has been made, but this one began from another, predicted structure, and needn't have the same arrangement of atoms."], "caution": "Some of these results are doubtful; see the notes after them.", "values": {"has_imaginary_modes": false, "highest_frequency_cm-1": 786, "optical_frequencies_at_gamma_cm-1": [69, 72, 72, 91, 102, 109, 114, 138, 148, 174, 195, 222, 224, 240, 255, 267, 267, 290, 299, 317, 329, 347, 352, 355, 361, 364, 410, 414, 418, 437, 437, 492, 543, 544, 660, 667, 732, 736, 740, 741, 748, 766], "highest_longitudinal_frequency_at_gamma_cm-1": 783, "frequencies_at_zone_boundary_cm-1": {"q = (0, 0, 1/2)": [19, 31, 47, 50, 57, 88, 89, 100, 111, 117, 134, 148, 164, 197, 221, 225, 242, 257, 270, 270, 288, 301, 319, 349, 349, 354, 361, 363, 380, 409, 415, 423, 438, 446, 493, 544, 558, 666, 669, 736, 736, 741, 741, 766, 773], "q = (0, 1/2, 1/2)": [28, 45, 52, 61, 63, 83, 85, 88, 94, 116, 131, 143, 173, 210, 221, 224, 244, 254, 265, 273, 291, 302, 322, 337, 346, 346, 351, 372, 374, 387, 414, 416, 439, 447, 492, 536, 558, 658, 661, 733, 738, 746, 750, 769, 777], "q = (1/2, 1/2, 0)": [39, 58, 67, 69, 76, 88, 96, 100, 125, 128, 144, 148, 158, 183, 201, 231, 248, 248, 267, 270, 295, 332, 332, 337, 339, 353, 354, 364, 371, 384, 417, 419, 428, 482, 500, 540, 541, 657, 660, 737, 739, 748, 751, 766, 768], "q = (0, 1/2, 0)": [42, 47, 59, 64, 68, 74, 81, 91, 95, 109, 134, 142, 166, 207, 225, 226, 238, 259, 268, 272, 289, 304, 319, 338, 346, 348, 353, 367, 372, 392, 414, 414, 439, 446, 493, 537, 557, 660, 660, 733, 738, 748, 753, 769, 772], "q = (1/2, 0, 0)": [42, 55, 65, 75, 79, 85, 105, 106, 123, 129, 143, 146, 149, 178, 206, 227, 247, 248, 270, 273, 293, 321, 322, 333, 354, 356, 356, 367, 372, 388, 406, 422, 430, 495, 500, 533, 544, 653, 658, 733, 741, 745, 750, 756, 786], "q = (1/2, 1/2, 1/2)": [48, 57, 65, 67, 74, 82, 103, 108, 124, 127, 143, 146, 152, 183, 205, 234, 246, 251, 266, 268, 294, 330, 332, 332, 339, 353, 355, 366, 369, 385, 415, 421, 430, 480, 500, 540, 542, 658, 661, 736, 738, 749, 750, 765, 769], "q = (1/2, 0, 1/2)": [49, 57, 65, 71, 80, 85, 96, 106, 125, 129, 144, 144, 157, 181, 200, 231, 245, 246, 268, 272, 295, 325, 332, 332, 353, 354, 361, 361, 368, 390, 407, 417, 432, 498, 500, 533, 542, 655, 655, 736, 740, 747, 753, 759, 774]}, "dispersion_cm-1": {"(ζ, 0, 0)": {"ζ = 0": [0, 0, 0, 69, 72, 72, 91, 102, 109, 115, 138, 148, 174, 196, 222, 224, 240, 255, 267, 269, 290, 299, 327, 347, 352, 353, 361, 364, 378, 410, 414, 418, 437, 439, 521, 544, 545, 660, 667, 733, 736, 741, 743, 766, 781], "ζ = 1/4*": [29, 33, 62, 67, 76, 82, 91, 99, 112, 124, 141, 148, 165, 194, 206, 228, 241, 254, 266, 281, 284, 310, 326, 341, 351, 355, 360, 366, 376, 395, 409, 422, 428, 465, 523, 535, 543, 657, 662, 733, 741, 743, 747, 758, 784], "ζ = 1/2": [42, 55, 65, 75, 79, 85, 105, 106, 123, 129, 143, 146, 149, 178, 206, 227, 247, 248, 270, 273, 293, 321, 322, 333, 354, 356, 356, 367, 372, 388, 406, 422, 430, 495, 500, 533, 544, 653, 658, 733, 741, 745, 750, 756, 786]}, "(0, ζ, 0)": {"ζ = 0": [0, 0, 0, 69, 72, 75, 91, 102, 109, 114, 138, 148, 174, 195, 222, 224, 240, 255, 267, 268, 290, 299, 317, 332, 347, 352, 361, 364, 367, 410, 414, 418, 437, 441, 493, 544, 557, 660, 667, 733, 736, 741, 748, 766, 778], "ζ = 1/4*": [26, 31, 40, 66, 73, 76, 93, 96, 99, 111, 138, 146, 168, 202, 223, 225, 238, 256, 267, 272, 289, 300, 319, 336, 345, 351, 358, 365, 370, 400, 412, 417, 439, 444, 492, 539, 558, 659, 664, 733, 737, 746, 755, 760, 777], "ζ = 1/2": [42, 47, 59, 64, 68, 74, 81, 91, 95, 109, 134, 142, 166, 207, 225, 226, 238, 259, 268, 272, 289, 304, 319, 338, 346, 348, 353, 367, 372, 392, 414, 414, 439, 446, 493, 537, 557, 660, 660, 733, 738, 748, 753, 769, 772]}, "(0, 0, ζ)": {"ζ = 0": [0, 0, 0, 69, 72, 72, 91, 102, 109, 114, 138, 148, 174, 195, 222, 224, 241, 255, 267, 268, 291, 299, 321, 347, 352, 354, 361, 364, 379, 410, 414, 423, 437, 446, 494, 544, 558, 667, 668, 736, 736, 741, 741, 766, 773], "ζ = 1/4*": [13, 19, 30, 59, 64, 83, 91, 100, 112, 115, 136, 148, 169, 196, 222, 224, 241, 256, 268, 269, 289, 300, 320, 347, 351, 354, 361, 363, 380, 409, 414, 423, 437, 446, 494, 544, 558, 666, 669, 736, 736, 741, 741, 766, 773], "ζ = 1/2": [19, 31, 47, 50, 57, 88, 89, 100, 111, 117, 134, 148, 164, 197, 221, 225, 242, 257, 270, 270, 288, 301, 319, 349, 349, 354, 361, 363, 380, 409, 415, 423, 438, 446, 493, 544, 558, 666, 669, 736, 736, 741, 741, 766, 773]}}, "density_of_states": {"bin_width_cm-1": 40, "percent_of_modes": [2, 10, 8, 7, 3, 6, 8, 4, 11, 7, 7, 2, 3, 4, 0, 0, 4, 0, 10, 4]}, "mean_frequency_cm-1": 344, "mean_frequency_by_element_cm-1": {"Pd": 184, "As": 337, "F": 359}, "debye_temperature_of_the_mean_frequency_K": 661, "widest_gap_cm-1": 80, "branch_groups": [{"branches": 37, "range_cm-1": [0, 573], "kinetic_energy_percent": {"F": 80, "As": 12}}, {"branches": 2, "range_cm-1": [653, 669], "kinetic_energy_percent": {"F": 96}}, {"branches": 6, "range_cm-1": [732, 786], "kinetic_energy_percent": {"F": 77, "As": 23}}], "zero_point_energy_meV_per_atom": 64.1, "vibrational_free_energy_meV_per_atom": {"50 K": 64, "100 K": 61, "200 K": 49, "298 K": 30, "600 K": -67, "1000 K": -250}, "vibrational_entropy_J_per_K_mol_atoms": {"50 K": 2.7, "100 K": 7.2, "200 K": 15.6, "298 K": 22.6, "600 K": 37.6, "1000 K": 49.8}, "isochoric_heat_capacity_J_per_K_mol_atoms": {"50 K": 4.4, "100 K": 8.9, "200 K": 15.6, "298 K": 19.2, "600 K": 23.1, "1000 K": 24.2}, "isochoric_specific_heat_at_298_K_J_per_g_K": 0.596, "mean_on_site_force_constant_N_per_m": {"Pd": 322, "As": 806, "F": 197}, "rms_displacement_along_one_axis_at_298_K_Å": {"Pd": 0.112, "As": 0.119, "F": 0.153}, "rms_displacement_along_one_axis_at_0_K_Å": {"Pd": 0.039, "As": 0.042, "F": 0.067}, "rms_displacement_by_axis_at_298_K_Å": {"Pd": {"a": 0.099, "b": 0.125, "c": 0.109}, "As": {"a": 0.11, "b": 0.132, "c": 0.115}, "F": {"a": 0.145, "b": 0.165, "c": 0.145}}}, "structure": {"cell": {"a": 5.056, "b": 5.065, "c": 8.264, "alpha": 86.21, "beta": 76.09, "gamma": 68.38}, "sites": [["Pd", "1a", 0, 0, 0], ["As", "2i", 0.4746, 0.7658, 0.2693], ["F", "2i", 0.2821, 0.2011, 0.9362], ["F", "2i", 0.238, 0.7152, 0.4391], ["F", "2i", 0.2898, 0.1808, 0.6335], ["F", "2i", 0.26, 0.7094, 0.1282], ["F", "2i", 0.2783, 0.1189, 0.2596], ["F", "2i", 0.3293, 0.59, 0.7641]], "relaxed_in": "r²SCAN+rVV10", "starting_structure": "a guess, made by putting other elements into another crystal's structure, and relaxing or resizing it with learned potentials"}, "ground_state": {"method": "r²SCAN+rVV10", "program": "dft", "energy_above_hull_meV_per_atom": 46, "magnetic_order": "none"}, "notes_on_the_results": {"notes": ["For the interpolation, each force constant, apart from the dipoles' part, which is summed by Ewald's method, is shared among its pair's periodic images, with weights that fall as the seventh power of their distance, and the shares are then adjusted to meet Born and Huang's conditions of rotational invariance and zero stress. That leaves the modes at the superlattice's own wavevectors as they were calculated.", "Calculated apart, the lowest mode is 16 cm⁻¹ at q = (0, 1/5, 1/5), where the interpolation gives 18, and 18 cm⁻¹ at q = (1/6, 1/6, 0), where the interpolation gives 18.", "The zone's boundary is listed only where a wave doubles the cell. The softest mode there has 46% of its kinetic energy on F, 29% on As and 25% on Pd, and moves the atoms mostly along a.", "The displacements are rough, since they rest on long waves that slide layers, chains or molecules past one another.", "The dispersion's lines are in the reciprocal axes of the conventional cell, and run from Γ up to the wave that doubles the primitive cell. A point with * is interpolated, which is least sure for the lowest branches, and can make a real mode imaginary, or an imaginary one real. At ζ = 0 the longitudinal modes have their shift for that direction.", "The remaining notes are on the crystal's structure and ground state.", "The crystal lies 46 meV per atom above another structure of this formula, one from our own calculations in space group P-1 too, with much the same sites but 4% smaller in volume.", "In our tests on compounds of Rh, Ir, Pd, Pt or Au with oxygen or a halogen, so narrow a gap in r²SCAN+rVV10 was typically 45 to 65% narrower than HSE06's, which may itself be too wide."]}, "run_times": {"this_property": ["r²SCAN+rVV10 single point, 265 runs: from 10 s (15 atoms, 320 k-points) to 5.2 min (90 atoms, 60 k-points) on 16 vCPUs, summing to 5.0 h.", "r²SCAN DFPT permittivity and Born charges with their ground state (15 atoms, 120 k-points, further k-points of its own for the field's response): 37 s on 16 vCPUs (Intel Xeon).", "phonopy, phonon spectrum and thermal properties from given force constants (15 atoms): 20 s on 4 vCPUs (Intel Xeon).", "phonopy, phonon spectrum and thermal properties from given force constants (15 atoms): 65 s on 1 vCPU (Intel Xeon).", "phonopy, phonon density of states from given force constants (15 atoms): 25 s on 1 vCPU (Intel Xeon).", "phonopy, phonon dispersion from given force constants (15 atoms): 1 s on 1 vCPU (Intel Xeon).", "Together these used 80 vCPU-hours."]}}